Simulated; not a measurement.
{"formula": "TiFe6Si5", "space_group": "Immm", "property": "orbital make-up of the electronic states", "method": {"name": "r²SCAN, with Löwdin's projections of the states", "program": "our DFT code", "known_error": "In our tests on 61 crystals, our DFT code and VASP agreed within 0.05 eV on a centre and 1 point on a share nine times in ten, but another choice of orbitals often changes a share by 10 to 60% of itself, and typically moves a centre by 0.1 eV, or by 0.3 for an early metal's d and 0.7 for a metal's p."}, "notes": ["Our DFT code projects the states on free atoms' orbitals, made orthogonal by Löwdin's method, and our own script averages over energy, so counts and shares are approximate.", "A shell's centre is the mean energy of the middle 80% of its filled states, over all its element's atoms, and its marks are the means around their 10% and 90% points. Its count includes its share of the bonds, so a formally empty shell has one too.", "Energies are from the Fermi level, and states are counted down to −12 eV, or −17 for Ti 3d and Si 3p. A shell may have gaps between its marks, so its centre is a mean and needn't be a level. Weight in a distant band can pull a mark far out, and the centre too.", "Densities of states are of both spins, and are converged to about 5%, except beside narrow peaks and in dips. Those at the Fermi level are averaged over about 0.1 eV, so beside a steep edge they take in its tail.", "The rest of the states lies in shells that aren't named, such as most elements' outer s, or in no orbital, as between the atoms. Most metals' empty p shells aren't projected on, so their neighbours' counts and shares take in part of that weight."], "caution": "Some of these results are doubtful; see the notes after them.", "structure": {"cell": {"a": 3.896, "b": 5.516, "c": 11.726}, "sites": [["Ti", "2a", 0, 0, 0], ["Fe", "4h", 0, 0.2399, 0.5], ["Fe", "8l", 0, 0.2552, 0.17], ["Si", "2d", 0.5, 0, 0.5], ["Si", "4i", 0, 0, 0.3319], ["Si", "4j", 0.5, 0, 0.165]], "relaxed_in": "r²SCAN", "starting_structure": "a guess, made by putting other elements into another crystal's structure, and relaxing or resizing it with learned potentials"}, "values": {"filled_shells": {"Ti 3d": {"electrons_per_atom": 3.1, "centre_eV": -3.56, "lower_mark_eV": -6.8, "upper_mark_eV": -1.7}, "Fe 3d": {"electrons_per_atom": 7.2, "centre_eV": -2.76, "lower_mark_eV": -5.5, "upper_mark_eV": -1.5}, "Si 3p": {"electrons_per_atom": 2.8, "centre_eV": -5.92, "lower_mark_eV": -10.0, "upper_mark_eV": -2.8}}, "states_at_the_fermi_level_per_eV_per_atom": 0.04, "mean_states_per_eV_per_atom_in_ranges_from_the_fermi_level": {"−1.5 to 0 eV": 0.33, "−0.3 to 0 eV": 0.015, "0 to 0.3 eV": 0.71, "0 to 1.5 eV": 0.81}, "shares_at_the_fermi_level_percent": {"Fe 3d": 95, "Si 3p": 3, "Ti 3d": 1, "the rest": 1}, "states_at_the_fermi_level_per_eV_per_atom_of_its_element": {"Ti 3d": 0.006, "Fe 3d": 0.075, "Si 3p": 0.003}}, "ground_state": {"method": "r²SCAN", "program": "our DFT code", "energy_above_hull_meV_per_atom": 0, "magnetic_order": "none"}, "notes_on_the_results": {"notes": ["Averaged over about 0.1 eV, the curve that gives the ranges' means has 0.185 at its own Fermi level, so the figures at the Fermi level depend much on how the states are smeared and sampled.", "Within 1.5 eV of the Fermi level the density of states, per eV and atom and averaged over about 0.1 eV, is highest (1.36) at +0.45 eV. It stays above half of that from +0.12 to +0.93 eV. Within 1.5 eV of the Fermi level it is lowest (0.019) at −0.15 eV.", "The remaining notes are on the crystal's structure and ground state.", "The ground state's bands, in r²SCAN, touch or overlap only slightly, and that functional can close a real gap."]}, "run_times": {"this_property": ["Our DFT code, r²SCAN single point with density of states (12 atoms, 10×10×10 k-mesh, 18×18×18 k-mesh for the density of states): 56 s on 16 vCPUs (AMD EPYC)."]}}